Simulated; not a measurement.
{"material": "P2/c Lu₂WO₆(001) on R-3 SbI₃(01-12)", "family": "junctions of semiconductors and insulators", "design": {"substrate": "SbI3", "film": "Lu2WO6", "fit": 1}, "method": "One abrupt interface between two stoichiometric slabs in vacuum, at 0 K, with the film strained to the substrate. Indices are on the axes of each space group's standard setting. Each crystal was relaxed beforehand in r²SCAN+rVV10 in VASP. The learned potential PET-MAD ranked its faces and endings, and with D3 chose the arrangement, and but for magnetic metals and some other magnets set the film's thinning and inner displacements and each slab's far face, which DFT holds as they are. r²SCAN+rVV10 in our DFT code (PAW, 480 eV, dipole correction) relaxed up to 6 Å on each side of the interface, and the same atoms of each slab alone, for up to three pairs of endings. The values are those of the pair with the highest work of separation less the cost of its two cuts, which is the potential's less what the bare slabs gain in DFT. Band edges are those of the unstrained bulk crystals in HSE06, plus any spin–orbit shift from r²SCAN in VASP, lined up by the atoms' potentials in each slab's middle, and followed to the interface along any field there.", "check_against_measurements": {"summary": "The valence offsets were compared with published measurements on 103 pairs, whatever face was measured, and the conduction offsets on 40, many of them derived from measured gaps. They were 0.91 and 0.93 eV off (root mean square). Half of the valence offsets were within 0.38 eV, but 19 missed by over 1 eV, and the worst by 3.9 eV. Sorted afterwards, those with a face that is said to be made neutral by a partly filled plane, or with a warning of a field, did no better than predicting no change, and those with a gap of over 6 eV were about 1.2 eV off. The work and the dipole are unchecked. About a fifth of the library was added after this comparison: most of its magnets, ordered alloys and semimetals, every crystal of over 24 atoms, and those with Pr, Nd or a noble gas.", "properties": {"valence offset": {"bar": "missed, with a mean error in a change of 0.92 eV, against a bar of 0.35 and 1.76 for predicting no change", "least_change_taken_as_resolved": "0.95 eV"}, "conduction offset": {"bar": "missed, with a mean error in a change of 0.70 eV, against a bar of 0.35 and 1.42 for predicting no change", "least_change_taken_as_resolved": "0.95 eV"}}}, "known_limit": "Where our DFT code holds a lanthanide's 4f shell in the core, it uses pslibrary's PAW files with an added f projector. That projector was set by agreement with VASP, so a repeat in VASP isn't wholly independent. Our DFT code often warns that a k-mesh, which is shifted off Γ, lacks the crystal's symmetry. For 107 bulk crystals with that warning, the HSE06 gaps were within 0.1 eV of VASP's. Its effect on the slabs is untested.", "warnings": ["The 4f electrons of Lu are held in the core, as for a trivalent atom, by pslibrary's PAW files with an added f projector that was set by agreement with VASP.", "Only those faces of Lu₂WO₆ that have small cells were tried, so it may have one of lower energy.", "Nothing tests how far the two crystals would react in time, or whether this interface could be grown. Other faces, endings or oxygen contents can give very different values."], "caution": "Some of these results are doubtful; see the notes after them.", "substrate": {"formula": "SbI3", "space_group": "R-3", "lattice_lengths_A": [7.431, 7.431, 20.74], "face": "(01-12)", "cells_in_the_ending": 1, "outer_planes_before_relaxing": "I₂, Sb at 0.9 Å, I₂ at 1.8 Å, Sb at 2.7 Å", "on_the_relaxed_bare_face": "each element's outermost atom lies at a depth of 0.0 Å for I and 1.0 Å for Sb", "hse06_gap_eV": 2.19, "r2scan_rvv10_gap_without_spin_orbit_coupling_eV": 2.27, "spin_orbit_coupling_included": true, "bare_ionisation_energy_eV": 6.17, "bare_electron_affinity_eV": 3.98}, "film": {"formula": "Lu2WO6", "space_group": "P2/c", "lattice_lengths_A": [7.454, 5.209, 11.105], "face": "(001)", "cells_in_the_ending": 1, "outer_planes_before_relaxing": "O, LuO at 1.3 Å, WO₂ at 1.7 Å, Lu₂O₂ at 3.1 Å (the cut goes through a plane of LuO₂, and leaves it partly filled, with O)", "on_the_relaxed_bare_face": "each element's outermost atom lies at a depth of 0.0 Å for O, 1.5 Å for Lu and 1.5 Å for W", "note": "The lattice lengths are the unstrained crystal's, and the bare levels the strained film's.", "hse06_gap_eV": 4.74, "r2scan_rvv10_gap_without_spin_orbit_coupling_eV": 3.73, "spin_orbit_coupling_included": true, "bare_ionisation_energy_eV": 8.1, "bare_electron_affinity_eV": 3.36}, "fit": "3 cells of Lu₂WO₆(001) on 2 of SbI₃(01-12), with [100] along [2-1-10], in 120.9 Å² and 280 atoms; the film is strained by +4.1% and −0.3% in the plane and −1.3% along its normal", "values": {"valence_offset_eV": -2.76, "conduction_offset_eV": -0.2, "work_of_separation_J_per_m2": 0.75, "shortest_distance_across_A": 2.01, "interface_dipole_eV": -0.82, "alignment": "staggered (type II), with the lower conduction edge in Lu₂WO₆ and the higher valence edge in SbI₃"}, "standard_errors": {}, "definitions": {"valence_offset_eV": "The film's valence edge less the substrate's.", "conduction_offset_eV": "The film's conduction edge less the substrate's.", "work_of_separation_J_per_m2": "The energy to part the interface into two relaxed slabs, with the film still strained.", "shortest_distance_across_A": "The shortest distance between an atom of the substrate and one of the film.", "interface_dipole_eV": "How far joining raises the film's levels against the substrate's, from where a common vacuum level puts them."}, "search": ["the learned potential PET-MAD, with D3's dispersion, relaxed 64 placings of 2 pairs of endings, and has a work of separation of 0.76 J/m² for this one", "SbI₃ ends, before relaxing and in one cell of its face, in I₂, Sb at 0.9 Å, I₂ at 1.8 Å, Sb at 2.7 Å", "Lu₂WO₆ ends, before relaxing and in one cell of its face, in O, LuO at 1.3 Å, WO₂ at 1.7 Å, Lu₂O₂ at 3.1 Å (the cut goes through a plane of LuO₂, and leaves it partly filled, with O)"], "other_endings": ["in the same DFT with Lu₂WO₆ ending in LuO₂, WO₂ at 0.6 Å, Lu₂O₂ at 2.0 Å, O₂ at 2.4 Å, which ranks 0.21 J/m² behind: valence offset −2.36 eV, conduction offset +0.19 eV, dipole −0.62 eV and work of separation 0.60 J/m², with a bare ionisation energy of 7.91 eV for Lu₂WO₆ and O–Sb nearest across (its joined cell's furthest atom, of Sb, moved 1.63 Å; less sure, for a rearranged joined cell)"], "bonding": "shortest distance across 2.01 Å (O–Sb, the film's atom first); contacts within 1.17 times their covalent radii and 0.7 Å of both atoms' shortest: O–Sb 3.3 per nm² at 2.01–2.27 Å, Lu–I 4.1 per nm² at 2.90–3.16 Å", "structure": {"cell_A": [[7.431, 0.0, 0.0], [0.0, 16.273, 0.0], [0.0, 0.0, 57.6]], "symbols": "I I Sb I I Sb I I I I Sb I I Sb I I I I Sb I I Sb I I I I Sb I I Sb I I I I Sb I I Sb I I I I Sb I I Sb I I I I Sb I I Sb I I I I Sb I I Sb I I O O Lu O W O O O Lu Lu O O W O O Lu O O O O Lu O W O O O Lu Lu O O W O O Lu O O O O Lu O W O O O Lu Lu O O W O O Lu O O O O Lu O W O O O Lu Lu O O O W O Lu O O O O Lu O W O O O Lu Lu O O W O O Lu O O O O Lu O W O O O Lu Lu O O W O O Lu O O O O Lu O W O O O Lu Lu O O W O O Lu O O O O Lu O W O O O Lu Lu O O O W O Lu O O O O Lu O W O O O Lu Lu O O W O O Lu O O O O Lu O W O O O Lu Lu O O W O O Lu O O O O Lu O W O O O Lu Lu O O W O O Lu O O O O Lu O W O O O Lu Lu O O O W O Lu O O", "substrate_atoms": 64, "positions_from_the_learned_potential_A": [[2.57, 1.27, 7.16], [1.2, 5.22, 7.24], [0.17, 7.6, 8.18], [6.17, 2.47, 8.99], [5.01, 6.4, 9.02], [3.89, 1.03, 9.81], [2.51, 3.52, 10.79], [1.17, 7.47, 10.78], [6.19, 4.68, 12.64], [4.92, 0.53, 12.67], [3.72, 3.13, 13.56], [2.44, 5.78, 14.41], [1.28, 1.66, 14.49], [0.0, 4.31, 15.35], [6.23, 6.91, 16.23], [4.95, 2.76, 16.26], [2.48, 8.08, 18.11], [1.2, 3.92, 18.14], [0.0, 6.52, 19.03], [6.16, 1.04, 19.88], [4.99, 5.05, 19.96], [3.72, 7.71, 20.82], [2.51, 2.17, 21.7], [1.24, 6.15, 21.73], [6.21, 3.36, 23.68], [4.87, 7.31, 23.52], [3.96, 1.83, 24.34], [2.35, 4.47, 25.27], [1.22, 0.28, 25.34], [0.6, 2.69, 26.57], [5.21, 5.37, 27.86], [4.89, 0.95, 27.28], [2.57, 9.4, 7.16], [1.2, 13.36, 7.24], [0.17, 15.73, 8.18], [6.17, 10.6, 8.99], [5.01, 14.53, 9.02], [3.89, 9.17, 9.81], [2.51, 11.65, 10.79], [1.17, 15.61, 10.78], [6.19, 12.82, 12.64], [4.92, 8.67, 12.67], [3.72, 11.27, 13.56], [2.44, 13.92, 14.41], [1.28, 9.8, 14.49], [0.0, 12.45, 15.35], [6.23, 15.05, 16.23], [4.95, 10.89, 16.26], [2.48, 16.21, 18.11], [1.2, 12.06, 18.14], [0.0, 14.66, 19.03], [6.16, 9.18, 19.88], [4.99, 13.19, 19.96], [3.72, 15.84, 20.82], [2.51, 10.31, 21.7], [1.24, 14.29, 21.73], [6.17, 11.46, 23.38], [5.01, 15.51, 23.55], [3.76, 10.23, 24.35], [2.44, 12.66, 25.05], [1.3, 8.71, 25.49], [0.58, 11.07, 27.71], [6.19, 13.61, 26.64], [5.12, 9.99, 27.43], [2.19, 0.61, 50.44], [3.94, 4.07, 49.26], [6.01, 16.06, 48.93], [4.32, 1.07, 48.84], [2.61, 16.21, 48.94], [0.82, 15.37, 48.85], [6.01, 14.69, 47.42], [2.13, 1.28, 47.56], [0.7, 3.01, 47.16], [4.19, 2.61, 47.39], [6.45, 1.02, 47.2], [2.62, 14.9, 46.97], [5.99, 16.1, 45.73], [0.3, 15.53, 45.71], [4.39, 1.09, 45.72], [2.34, 0.21, 45.49], [4.86, 3.88, 45.27], [0.99, 2.02, 45.12], [6.22, 0.44, 44.02], [2.26, 14.95, 43.87], [4.91, 2.24, 43.75], [2.86, 1.45, 43.49], [1.21, 2.64, 43.38], [6.91, 3.24, 43.39], [4.51, 3.77, 42.21], [0.82, 1.21, 42.13], [6.62, 15.81, 41.93], [2.9, 16.11, 41.94], [4.99, 1.17, 41.73], [1.27, 3.78, 41.65], [4.54, 2.66, 40.49], [6.3, 3.14, 40.5], [2.94, 1.48, 40.39], [0.86, 2.24, 40.12], [3.46, 14.98, 40.0], [7.02, 0.39, 39.85], [4.77, 2.12, 38.72], [0.9, 3.82, 38.57], [3.5, 0.27, 38.46], [1.43, 1.04, 38.19], [7.26, 16.13, 38.08], [5.49, 15.64, 38.07], [3.1, 15.01, 36.92], [6.81, 1.34, 36.85], [5.18, 2.98, 36.64], [1.47, 2.67, 36.64], [3.54, 1.3, 36.44], [7.28, 15.01, 36.36], [3.15, 16.14, 35.19], [4.89, 15.55, 35.19], [1.5, 1.07, 35.08], [6.89, 0.27, 34.82], [2.1, 3.84, 34.7], [5.59, 2.07, 34.56], [3.39, 0.5, 33.45], [6.94, 14.91, 33.25], [2.01, 2.28, 33.15], [7.4, 1.41, 32.85], [5.8, 2.68, 32.82], [4.04, 3.22, 32.86], [1.66, 3.81, 31.56], [5.34, 1.43, 31.38], [3.79, 15.89, 31.45], [0.16, 16.15, 31.23], [2.21, 1.22, 31.06], [5.75, 4.02, 31.19], [3.47, 3.28, 29.83], [1.69, 2.69, 29.84], [0.1, 1.5, 29.8], [5.75, 2.74, 29.53], [0.51, 14.52, 29.43], [1.92, 2.31, 28.03], [2.19, 6.04, 50.44], [3.94, 9.5, 49.26], [6.01, 5.21, 48.93], [4.32, 6.49, 48.84], [2.61, 5.36, 48.94], [0.82, 4.52, 48.85], [6.01, 3.84, 47.42], [2.13, 6.71, 47.56], [0.7, 8.43, 47.16], [4.19, 8.04, 47.39], [6.45, 6.44, 47.2], [2.62, 4.06, 46.97], [5.99, 5.25, 45.73], [0.3, 4.68, 45.71], [4.39, 6.52, 45.72], [2.34, 5.63, 45.49], [4.86, 9.3, 45.27], [0.99, 7.45, 45.12], [6.22, 5.87, 44.02], [2.26, 4.1, 43.87], [4.91, 7.67, 43.75], [2.86, 6.87, 43.49], [1.21, 8.07, 43.38], [6.91, 8.66, 43.39], [4.51, 9.2, 42.21], [0.82, 6.63, 42.13], [6.62, 4.96, 41.93], [2.9, 5.26, 41.94], [4.99, 6.6, 41.73], [1.27, 9.21, 41.65], [4.54, 8.09, 40.49], [6.3, 8.57, 40.5], [2.94, 6.9, 40.39], [0.86, 7.67, 40.12], [3.46, 4.13, 40.0], [7.02, 5.82, 39.85], [4.77, 7.54, 38.72], [0.9, 9.24, 38.57], [3.5, 5.7, 38.46], [1.43, 6.47, 38.19], [7.26, 5.28, 38.08], [5.49, 4.79, 38.07], [3.1, 4.16, 36.92], [6.81, 6.76, 36.85], [5.18, 8.4, 36.64], [1.47, 8.1, 36.64], [3.54, 6.73, 36.44], [7.28, 4.17, 36.36], [3.15, 5.29, 35.19], [4.89, 4.7, 35.19], [1.5, 6.49, 35.08], [6.89, 5.7, 34.82], [2.1, 9.26, 34.7], [5.59, 7.5, 34.56], [3.37, 5.89, 33.44], [6.94, 4.05, 33.28], [2.02, 7.72, 33.1], [7.4, 6.86, 32.87], [5.8, 8.08, 32.82], [4.06, 8.65, 32.85], [1.7, 9.34, 31.68], [5.29, 6.74, 31.46], [3.7, 4.94, 31.44], [0.06, 5.38, 31.2], [2.19, 6.57, 31.07], [5.79, 9.34, 31.07], [3.49, 8.71, 29.92], [1.78, 7.93, 29.66], [0.02, 7.2, 29.93], [5.45, 7.86, 29.55], [0.4, 3.97, 29.42], [2.19, 7.08, 28.25], [2.19, 11.46, 50.44], [3.94, 14.92, 49.26], [6.01, 10.63, 48.93], [4.32, 11.92, 48.84], [2.61, 10.78, 48.94], [0.82, 9.94, 48.85], [6.01, 9.26, 47.42], [2.13, 12.13, 47.56], [0.7, 13.86, 47.16], [4.19, 13.46, 47.39], [6.45, 11.86, 47.2], [2.62, 9.48, 46.97], [5.99, 10.67, 45.73], [0.3, 10.1, 45.71], [4.39, 11.94, 45.72], [2.34, 11.06, 45.49], [4.86, 14.73, 45.27], [0.99, 12.87, 45.12], [6.22, 11.29, 44.02], [2.26, 9.53, 43.87], [4.91, 13.09, 43.75], [2.86, 12.3, 43.49], [1.21, 13.49, 43.38], [6.91, 14.09, 43.39], [4.51, 14.62, 42.21], [0.82, 12.06, 42.13], [6.62, 10.39, 41.93], [2.9, 10.69, 41.94], [4.99, 12.02, 41.73], [1.27, 14.63, 41.65], [4.54, 13.51, 40.49], [6.3, 13.99, 40.5], [2.94, 12.33, 40.39], [0.86, 13.09, 40.12], [3.46, 9.55, 40.0], [7.02, 11.24, 39.85], [4.77, 12.97, 38.72], [0.9, 14.66, 38.57], [3.5, 11.12, 38.46], [1.43, 11.89, 38.19], [7.26, 10.7, 38.08], [5.49, 10.22, 38.07], [3.1, 9.58, 36.92], [6.81, 12.19, 36.85], [5.18, 13.83, 36.64], [1.47, 13.52, 36.64], [3.54, 12.15, 36.44], [7.28, 9.59, 36.36], [3.15, 10.72, 35.19], [4.89, 10.12, 35.19], [1.5, 11.92, 35.08], [6.89, 11.12, 34.82], [2.1, 14.68, 34.7], [5.59, 12.92, 34.56], [3.38, 11.35, 33.44], [6.86, 9.52, 33.27], [2.03, 13.15, 33.14], [7.42, 12.27, 32.83], [5.81, 13.51, 32.81], [4.08, 14.12, 32.84], [1.82, 14.73, 31.59], [5.35, 12.27, 31.39], [3.68, 10.31, 31.45], [0.07, 10.66, 31.26], [2.19, 12.12, 31.08], [5.81, 14.87, 31.07], [3.57, 14.34, 29.66], [1.97, 13.49, 29.8], [7.31, 11.93, 29.49], [5.82, 13.46, 29.5], [0.94, 9.57, 29.12], [2.22, 12.44, 28.38]], "relaxed_positions_A": [[2.57, 1.27, 7.16], [1.2, 5.22, 7.24], [0.17, 7.6, 8.18], [6.17, 2.47, 8.99], [5.01, 6.4, 9.02], [3.89, 1.03, 9.81], [2.51, 3.52, 10.79], [1.17, 7.47, 10.78], [6.19, 4.68, 12.64], [4.92, 0.53, 12.67], [3.72, 3.13, 13.56], [2.44, 5.78, 14.41], [1.28, 1.66, 14.49], [0.0, 4.31, 15.35], [6.23, 6.91, 16.23], [4.95, 2.76, 16.26], [2.48, 8.08, 18.11], [1.2, 3.92, 18.14], [0.0, 6.52, 19.03], [6.16, 1.04, 19.88], [4.99, 5.05, 19.96], [3.72, 7.71, 20.82], [2.51, 2.17, 21.7], [1.24, 6.15, 21.73], [6.2, 3.33, 23.71], [4.82, 7.28, 23.55], [3.92, 1.81, 24.31], [2.33, 4.47, 25.28], [1.23, 0.25, 25.42], [0.6, 2.68, 26.58], [5.14, 5.38, 27.93], [4.94, 0.92, 27.32], [2.57, 9.4, 7.16], [1.2, 13.36, 7.24], [0.17, 15.73, 8.18], [6.17, 10.6, 8.99], [5.01, 14.53, 9.02], [3.89, 9.17, 9.81], [2.51, 11.65, 10.79], [1.17, 15.61, 10.78], [6.19, 12.82, 12.64], [4.92, 8.67, 12.67], [3.72, 11.27, 13.56], [2.44, 13.92, 14.41], [1.28, 9.8, 14.49], [0.0, 12.45, 15.35], [6.23, 15.05, 16.23], [4.95, 10.89, 16.26], [2.48, 16.21, 18.11], [1.2, 12.06, 18.14], [0.0, 14.66, 19.03], [6.16, 9.18, 19.88], [4.99, 13.19, 19.96], [3.72, 15.84, 20.82], [2.51, 10.31, 21.7], [1.24, 14.29, 21.73], [6.16, 11.41, 23.38], [4.99, 15.51, 23.57], [3.74, 10.24, 24.33], [2.46, 12.69, 25.03], [1.22, 8.75, 25.56], [0.57, 11.1, 27.7], [6.24, 13.6, 26.64], [5.13, 10.05, 27.54], [2.19, 0.62, 50.41], [3.95, 4.08, 49.22], [6.02, 16.06, 48.9], [4.32, 1.07, 48.81], [2.62, 16.21, 48.9], [0.83, 15.37, 48.82], [6.02, 14.69, 47.39], [2.14, 1.28, 47.53], [0.71, 3.01, 47.12], [4.2, 2.61, 47.35], [6.45, 1.02, 47.16], [2.63, 14.9, 46.94], [5.99, 16.1, 45.7], [0.3, 15.53, 45.68], [4.4, 1.09, 45.69], [2.35, 0.21, 45.46], [4.86, 3.88, 45.24], [0.99, 2.02, 45.09], [6.22, 0.45, 43.99], [2.26, 14.95, 43.84], [4.91, 2.24, 43.71], [2.87, 1.45, 43.46], [1.22, 2.64, 43.35], [6.91, 3.24, 43.35], [4.52, 3.77, 42.17], [0.82, 1.21, 42.1], [6.62, 15.81, 41.9], [2.9, 16.11, 41.9], [4.99, 1.17, 41.7], [1.27, 3.78, 41.62], [4.54, 2.66, 40.46], [6.31, 3.14, 40.47], [2.94, 1.48, 40.36], [0.87, 2.24, 40.08], [3.47, 14.98, 39.97], [7.03, 0.39, 39.82], [4.78, 2.12, 38.69], [0.9, 3.82, 38.54], [3.5, 0.27, 38.43], [1.43, 1.04, 38.16], [7.26, 16.13, 38.05], [5.5, 15.64, 38.04], [3.1, 15.01, 36.89], [6.81, 1.34, 36.81], [5.19, 2.98, 36.61], [1.47, 2.67, 36.6], [3.55, 1.3, 36.41], [7.29, 15.02, 36.33], [3.16, 16.14, 35.16], [4.89, 15.55, 35.15], [1.51, 1.07, 35.05], [6.9, 0.27, 34.79], [2.11, 3.84, 34.66], [5.59, 2.07, 34.53], [3.4, 0.49, 33.42], [6.95, 14.93, 33.25], [2.02, 2.27, 33.12], [7.4, 1.41, 32.84], [5.8, 2.68, 32.79], [4.03, 3.22, 32.84], [1.68, 3.81, 31.58], [5.33, 1.43, 31.37], [3.77, 15.85, 31.45], [0.19, 16.13, 31.23], [2.22, 1.2, 31.08], [5.76, 4.02, 31.19], [3.48, 3.26, 29.87], [1.69, 2.68, 29.85], [0.09, 1.52, 29.84], [5.75, 2.73, 29.55], [0.51, 14.56, 29.47], [1.92, 2.3, 28.05], [2.19, 6.04, 50.41], [3.95, 9.5, 49.22], [6.02, 5.21, 48.9], [4.32, 6.49, 48.81], [2.62, 5.36, 48.9], [0.83, 4.52, 48.82], [6.02, 3.84, 47.39], [2.14, 6.71, 47.53], [0.71, 8.43, 47.12], [4.2, 8.04, 47.35], [6.45, 6.44, 47.16], [2.63, 4.06, 46.94], [5.99, 5.25, 45.7], [0.3, 4.68, 45.68], [4.4, 6.52, 45.69], [2.35, 5.63, 45.46], [4.86, 9.3, 45.24], [0.99, 7.45, 45.09], [6.22, 5.87, 43.99], [2.26, 4.1, 43.84], [4.91, 7.67, 43.71], [2.87, 6.87, 43.46], [1.22, 8.07, 43.35], [6.91, 8.66, 43.35], [4.52, 9.2, 42.17], [0.82, 6.63, 42.1], [6.62, 4.96, 41.9], [2.9, 5.26, 41.9], [4.99, 6.6, 41.7], [1.27, 9.21, 41.62], [4.54, 8.09, 40.46], [6.31, 8.57, 40.47], [2.94, 6.9, 40.36], [0.87, 7.67, 40.08], [3.47, 4.13, 39.97], [7.03, 5.82, 39.82], [4.78, 7.54, 38.69], [0.9, 9.24, 38.54], [3.5, 5.7, 38.43], [1.43, 6.47, 38.16], [7.26, 5.28, 38.05], [5.5, 4.79, 38.04], [3.1, 4.16, 36.89], [6.81, 6.76, 36.81], [5.19, 8.4, 36.61], [1.47, 8.1, 36.6], [3.55, 6.73, 36.41], [7.29, 4.17, 36.33], [3.16, 5.29, 35.16], [4.89, 4.7, 35.15], [1.51, 6.49, 35.05], [6.9, 5.7, 34.79], [2.11, 9.26, 34.66], [5.59, 7.5, 34.53], [3.38, 5.89, 33.42], [6.94, 4.08, 33.28], [2.04, 7.7, 33.08], [7.41, 6.87, 32.86], [5.82, 8.09, 32.79], [4.06, 8.64, 32.83], [1.71, 9.32, 31.69], [5.29, 6.73, 31.45], [3.7, 4.91, 31.43], [0.08, 5.37, 31.2], [2.19, 6.56, 31.09], [5.81, 9.34, 31.07], [3.51, 8.68, 29.96], [1.77, 7.95, 29.69], [0.02, 7.2, 29.97], [5.46, 7.85, 29.57], [0.4, 3.97, 29.44], [2.16, 7.13, 28.26], [2.19, 11.46, 50.41], [3.95, 14.92, 49.22], [6.02, 10.63, 48.9], [4.32, 11.92, 48.81], [2.62, 10.78, 48.9], [0.83, 9.94, 48.82], [6.02, 9.26, 47.39], [2.14, 12.13, 47.53], [0.71, 13.86, 47.12], [4.2, 13.46, 47.35], [6.45, 11.86, 47.16], [2.63, 9.48, 46.94], [5.99, 10.67, 45.7], [0.3, 10.1, 45.68], [4.4, 11.94, 45.69], [2.35, 11.06, 45.46], [4.86, 14.73, 45.24], [0.99, 12.87, 45.09], [6.22, 11.29, 43.99], [2.26, 9.53, 43.84], [4.91, 13.09, 43.71], [2.87, 12.3, 43.46], [1.22, 13.49, 43.35], [6.91, 14.09, 43.35], [4.52, 14.62, 42.17], [0.82, 12.06, 42.1], [6.62, 10.39, 41.9], [2.9, 10.69, 41.9], [4.99, 12.02, 41.7], [1.27, 14.63, 41.62], [4.54, 13.51, 40.46], [6.31, 13.99, 40.47], [2.94, 12.33, 40.36], [0.87, 13.09, 40.08], [3.47, 9.55, 39.97], [7.03, 11.24, 39.82], [4.78, 12.97, 38.69], [0.9, 14.66, 38.54], [3.5, 11.12, 38.43], [1.43, 11.89, 38.16], [7.26, 10.7, 38.05], [5.5, 10.22, 38.04], [3.1, 9.58, 36.89], [6.81, 12.19, 36.81], [5.19, 13.83, 36.61], [1.47, 13.52, 36.6], [3.55, 12.15, 36.41], [7.29, 9.59, 36.33], [3.16, 10.72, 35.16], [4.89, 10.12, 35.15], [1.51, 11.92, 35.05], [6.9, 11.12, 34.79], [2.11, 14.68, 34.66], [5.59, 12.92, 34.53], [3.39, 11.34, 33.41], [6.87, 9.54, 33.26], [2.04, 13.14, 33.12], [7.43, 12.28, 32.82], [5.82, 13.53, 32.78], [4.08, 14.1, 32.82], [1.83, 14.73, 31.62], [5.37, 12.29, 31.36], [3.68, 10.28, 31.45], [0.1, 10.66, 31.24], [2.2, 12.1, 31.09], [5.8, 14.89, 31.09], [3.57, 14.33, 29.71], [1.95, 13.47, 29.8], [7.38, 12.01, 29.54], [5.86, 13.5, 29.51], [0.94, 9.6, 29.19], [2.24, 12.48, 28.36]], "largest_force_eV_per_A": 0.047}, "notes_on_the_results": {"warnings": ["In the slab of Lu₂WO₆, the elements' potentials have shifted from the bulk's by amounts that differ by 0.29 eV, and their mean places its edges.", "Lu₂WO₆'s bare levels, and so the dipole, are those of its partly filled plane, and may be far from a real surface's. So may the line-up, where the crystals hardly bond.", "The joined cell has rearranged, moving an atom of Sb in SbI₃ by 1.5 Å, and another search could end elsewhere.", "The crystals have begun to react or mix, and the values include that. These atoms have lost at least half of their shortest bonds to their own crystal, and are bonded to the other: 1 I of SbI₃ (from Sb to Lu)."]}, "run_times": ["structure search with the learned potential PET-MAD and D3 (280 atoms): 1,500 s on 16 vCPUs (AMD EPYC).", "r²SCAN+rVV10 potentials and edges of a bulk crystal in our DFT code (8 atoms): 7 s on 16 vCPUs (AMD EPYC).", "HSE06 band edges of a bulk crystal in our DFT code (8 atoms): 41 s on 16 vCPUs (Intel Xeon).", "r²SCAN+rVV10 potentials and edges of a bulk crystal in our DFT code (36 atoms): 31 s on 16 vCPUs (AMD EPYC).", "HSE06 band edges of a bulk crystal in our DFT code (36 atoms): 98 s on 60 vCPUs (AMD EPYC).", "r²SCAN+rVV10 relaxation of a slab in our DFT code, 3 runs (280 atoms): 3,917 to 5,802 s each on 60 vCPUs (AMD EPYC, Intel Xeon).", "r²SCAN+rVV10 single point of a slab in our DFT code, 2 runs (280 atoms): 1,748 to 3,012 s each on 60 vCPUs (AMD EPYC).", "r²SCAN+rVV10 relaxation of a slab in our DFT code (64 atoms): 64 s on 16 vCPUs (AMD EPYC).", "r²SCAN+rVV10 single point of a slab in our DFT code (64 atoms): 96 s on 16 vCPUs (AMD EPYC).", "r²SCAN+rVV10 relaxation of a slab in our DFT code, 2 runs (216 atoms): 2,560 to 3,019 s each on 16 vCPUs (AMD EPYC, Intel Xeon).", "r²SCAN+rVV10 single point of a slab in our DFT code, 2 runs (216 atoms): 2,014 to 2,313 s each on 16 vCPUs (AMD EPYC, Intel Xeon)."]}